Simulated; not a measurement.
{"property": "ideal tensile strength", "host": "ScN", "host_structure": "rock-salt", "load": "tension along [1 1 1]", "series": ["Ideal strengths of rock-salt ScN", "The ideal strength of rock-salt crystals in tension along [1 1 1]"], "definition": "The crystal is stretched along [1 1 1], which is z, with its atoms and the other five stresses relaxed. The x axis is along [1 -1 0]. The ideal strength is the first peak of the true stress against the engineering strain, along a path that keeps the cell's periodicity and the symmetry that the load leaves. It is an upper bound for a crystal with no defects, and real ones usually fail far below it.", "method": "r²SCAN, PBEsol and RPBE each relaxed the crystal and followed its own path, in VASP 6.6.1 (a patched build), in a cell of 2 atoms with 864 k-points and Gaussian smearing of 0.07 eV. All values are from plane waves to 600 eV and the PAW datasets Sc_sv_GW and N_GW_new. Stresses were corrected for the basis's Pulay stress. An optimiser of ours relaxed whatever the load's symmetry leaves free, until what was left should change the stress by about 1% or 0.02 GPa, though a point, even the peak, can be some 6% high where the crystal is about to give way. The highest point was then nudged, within that symmetry, and relaxed again more tightly. A fall of under 2% or 0.03 GPa isn't counted as a peak. The peak is the highest calculated point, so its strain can be off by half a step, and its stress can be about 2% low. HSE06 is a single point at r²SCAN's peak, on 216 k-points. Its stress is the slope of its energy along that path, with r²SCAN's change to the finer mesh added, so it only estimates its own peak. The runs had no spin, and at the highest stress a start from parallel moments found no lower state. r²SCAN's path was tested near its highest stress, and further back if it was unstable there. The test took the phonons by finite displacements (Phonopy), at the 16 wavevectors of a supercell of 32 atoms with 20 k-points, and long waves in every direction from the elastic constants under that stress. It misses instabilities at other wavevectors, and any that has healed by that strain. Wavevectors are in the conventional cell's reciprocal vectors. A long wave's stiffness isn't given where a phonon at Γ is imaginary. Gaps are those on the k-mesh. There is no spin–orbit coupling, zero-point motion or temperature.", "known_errors": "On the cases calculated so far, the main method missed its check against published measurements, most of them taken from abstracts or at second hand: the limit in tension should be at least the strength of the best whiskers, nanowires and sheets, and was 2.4 times that at the median of 31 axes. But it was over 10% below in 5, mostly fcc metals along [1 1 0], whose measurements are themselves doubtful. Over all, the order was right in 84% of the pairs whose measurements differ by over 30%. In a sample of cases, a finer k-mesh with less smearing moved most peaks by under 1%, but several metals' by up to 7%. Where a curve pauses, the mesh can also decide whether that pause counts as the first peak, and so change the value severalfold. Single points in a second code, our DFT code, on the same structures gave most peak stresses within 2%, and all over 1 GPa within 6%. Where PBEsol's peak was estimated in the same way as HSE06's, as a test, it missed that functional's own by 1% at the median, but by over 10% in a few cases.", "peak_stress_GPa": {"r2SCAN": 92.7, "PBEsol": 89.0, "RPBE": 78.5, "HSE06": 98.8}, "agreement": "The methods span 20.3 GPa, or 23% of their mean size.", "strain_at_the_peak_percent": {"r2SCAN": 37.5, "PBEsol": 37.5, "RPBE": 37.5}, "how_the_path_ends": {"r2SCAN, PBEsol and RPBE": "The stress passes through a smooth peak."}, "earlier_instability": "In r²SCAN the path becomes unstable at about 7.9% strain and 32.6 GPa, which is 35% of its highest stress, by a soft phonon at q = (1, 0, 0). Beyond that the crystal would leave this path. It may fail there, or turn into a less symmetric form that carries more, which wasn't followed.", "peak_stress_over_modulus_under_this_load_r2SCAN": 0.22, "unstrained_crystal": {"space_group": "Fm-3m (225)", "conventional_cell_to_which_the_indices_refer": {"r2SCAN": {"a_ang": 4.497}, "PBEsol": {"a_ang": 4.467}, "RPBE": {"a_ang": 4.544}}, "modulus_under_this_load_from_the_elastic_constants_r2SCAN_GPa": 422, "the_same_from_a_parabola_through_the_path's_first_three_points_r2SCAN_GPa": 422, "structure_r2SCAN": {"cell_ang": [[-1.59, -0.918, 2.596], [1.59, -0.918, 2.596], [0.0, 1.836, 2.596]], "atoms_ang": ["Sc 0.000 0.000 0.000", "N 0.000 0.000 3.895"]}}, "path_r2SCAN": {"columns": ["strain_percent", "stress_GPa", "energy_meV_per_atom", "volume_change_percent", "strain_along_x_percent", "strain_along_y_percent", "the_Sc–N_bond_that_stretches_most_ang", "gap_eV"], "rows": ["0.0 | 0.0 | 0.0 | 0.0 | 0.0 | 0.0 | 2.249 | 0.33", "1.0 | 4.22 | 1.4 | 0.7 | -0.2 | -0.2 | 2.254 | 0.31", "2.5 | 10.5 | 9.2 | 1.7 | -0.4 | -0.4 | 2.262 | 0.29", "5.0 | 20.9 | 36.7 | 3.6 | -0.7 | -0.7 | 2.277 | 0.23", "7.5 | 30.9 | 81.9 | 5.5 | -0.9 | -0.9 | 2.293 | 0.17", "10.0 | 40.4 | 144.0 | 7.6 | -1.1 | -1.1 | 2.31 | 0.09", "12.5 | 49.3 | 221.9 | 9.8 | -1.2 | -1.2 | 2.329 | 0.0", "15.0 | 57.4 | 314.2 | 12.0 | -1.3 | -1.3 | 2.348 | 0.0", "17.5 | 64.7 | 419.8 | 14.4 | -1.3 | -1.3 | 2.369 | 0.0", "20.0 | 71.1 | 537.3 | 17.0 | -1.3 | -1.3 | 2.39 | 0.0", "22.5 | 76.7 | 665.2 | 19.6 | -1.2 | -1.2 | 2.412 | 0.0", "25.0 | 81.6 | 802.4 | 22.3 | -1.1 | -1.1 | 2.436 | 0.0", "27.5 | 85.4 | 947.7 | 25.4 | -0.8 | -0.8 | 2.461 | 0.0", "30.0 | 88.4 | 1099.7 | 28.4 | -0.6 | -0.6 | 2.486 | 0.0", "32.5 | 90.7 | 1257.0 | 31.4 | -0.4 | -0.4 | 2.51 | 0.0", "35.0 | 91.5 | 1417.5 | 34.2 | -0.3 | -0.3 | 2.534 | 0.0", "37.5 | 92.7 | 1579.9 | 36.9 | -0.2 | -0.2 | 2.558 | 0.0", "40.0 | 92.7 | 1744.1 | 39.8 | -0.1 | -0.1 | 2.583 | 0.0", "42.5 | 91.2 | 1907.4 | 42.7 | 0.1 | 0.1 | 2.607 | 0.0", "45.0 | 90.0 | 2068.1 | 44.8 | -0.1 | -0.1 | 2.629 | 0.0"]}, "tests_of_stability_r2SCAN": {"columns": ["strain_percent", "lowest_phonon", "stiffness_of_the_softest_long_wave_GPa"], "rows": ["7.5 | 2.03 THz at q = (1, 0, 0) | 88.0", "10.0 | 4.35i THz at q = (1, 0, 0) | 65.4", "12.5 | 5.74i THz at q = (1, 0, 0) | 43.6", "20.0 | 6.85i THz at Γ | –", "32.5 | 11.04i THz at Γ | –"]}, "path_PBEsol_strain_percent_and_stress_GPa": "0.0 0.0; 1.0 4.05; 2.5 10.1; 5.0 20.0; 7.5 29.7; 10.0 38.8; 12.5 47.4; 15.0 55.3; 17.5 62.5; 20.0 68.9; 22.5 74.4; 25.0 79.0; 27.5 82.6; 30.0 85.6; 32.5 86.9; 35.0 88.7; 37.5 89.0; 40.0 88.0; 42.5 87.7; 45.0 87.3; 47.5 85.9", "path_RPBE_strain_percent_and_stress_GPa": "0.0 -0.03; 1.0 3.75; 2.5 9.42; 5.0 18.7; 7.5 27.5; 10.0 35.8; 12.5 43.5; 15.0 50.5; 17.5 56.7; 20.0 62.2; 22.5 66.9; 25.0 70.8; 27.5 73.7; 30.0 76.1; 32.5 77.1; 35.0 78.4; 37.5 78.5; 40.0 77.3; 42.5 76.5", "at_the_highest_stress_r2SCAN": {"space_group": "R-3m (166)", "stresses_xx_yy_zz_yz_xz_xy_GPa_tension_positive": [-0.02, -0.02, 92.7, 0.0, 0.0, 0.0], "bonds_in_the_cell_with_their_lengths_unstrained_and_here_ang": ["6 Sc–N: 2.25 to 2.56"], "structure": {"cell_ang": [[-1.586, -0.916, 3.57], [1.586, -0.916, 3.57], [0.0, 1.832, 3.57]], "atoms_ang": ["Sc 0.000 0.000 0.000", "N 0.000 0.000 5.355"]}}, "gaps_there_on_HSE06's_mesh_eV": {"HSE06": 0.0, "r2SCAN": 0.0}, "run_times": ["r²SCAN relaxation of the crystal, in VASP (2 atoms): 120 s on 16 vCPUs (Intel Xeon).", "r²SCAN relaxations along the path, in VASP (2 atoms): 525 s on 16 vCPUs (AMD EPYC).", "r²SCAN single point at the peak, and a trial of moments, in VASP (2 atoms): 74 s on 16 vCPUs (AMD EPYC).", "HSE06 single point at the peak, in VASP (2 atoms): 253 s on 32 vCPUs (Intel Xeon).", "r²SCAN single point at the peak, in VASP (2 atoms): 18 s on 16 vCPUs (AMD EPYC).", "r²SCAN phonons and stiffness of the unstrained crystal, in VASP (32 atoms): 415 s on 32 vCPUs (AMD EPYC).", "r²SCAN phonons and stiffness of the strained crystal, in VASP, 5 runs (32 atoms): 472 to 664 s each on 32 vCPUs (AMD EPYC, Intel Xeon).", "PBEsol relaxation of the crystal, in VASP (2 atoms): 17 s on 16 vCPUs (AMD EPYC).", "PBEsol relaxations along the path, in VASP (2 atoms): 163 s on 16 vCPUs (Intel Xeon).", "RPBE relaxation of the crystal, in VASP (2 atoms): 12 s on 16 vCPUs (Intel Xeon).", "RPBE relaxations along the path, in VASP (2 atoms): 148 s on 16 vCPUs (AMD EPYC)."]}